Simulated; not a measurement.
{"series": "Wet etching by water, helped by HF, with 3 further water molecules: Si–F, with OH or OSiH₃ on the centre", "what_changes": "the number of OSiH₃ groups on the centre", "about": "These values are gathered from the members' own records, and the series may have further members that aren't given here. A pair of members is compared in the methods that have both. The methods disagree on it if two put it in opposite orders, each by more than any stated margin, and it's otherwise too close to tell if one is within that margin. Signs are counted likewise. A percentage is null where the mean size is within the margin. Agreement between methods doesn't show that they're right.", "quantities": [{"quantity": "the free-energy barrier at 25 °C, in kJ/mol, as the largest rise from the separate reactants, their complex or an intermediate", "methods_and_checks": ["Each cluster is a free molecule, whose name gives the bond that breaks after a dash, or as atoms 1 and 2 of its SMILES, and one step's rate isn't a film's etch rate. The functionals' values are def2-TZVPD single points by PySCF 2.15.1, in SMD water unless another continuum is named, on B3LYP-D4's structures, which a learned potential proposed, and with B3LYP-D4's vibrations. Any CCSD(T) is Psi4 1.11's DLPNO, with MP2's correction to the basis limit and ωB97M-V's solvation. The separate reactants are the cluster alone, and the etchant with its waters, each at 1 mol/L but for water, which is pure. Every method's barrier is along the path whose top is the lowest found by ωB97M-V, though it may start from a minimum beside that path, and every method's highest free energy is on that same path, which needn't be the lowest by the other methods. These calculations missed their check against measurements. ωB97M-V's barriers are 13 kJ/mol (17%) off on average for molecules in water, and order 49 of 53 clearly different pairs rightly, but its differences are about as far off as the measured ones are large. Against films' etch rates it's 27 kJ/mol (30%) off for Si, Ge and their compounds, and 44 (54%) too low for metals' oxides. It orders only 24 of 35 clear pairs of films rightly, and wrongly makes nitride faster than silica in dilute HF, and Ge slower than Si in H₂O₂.", "Water's own path also runs in such a bath, so a barrier above water's doesn't mean that this etchant slows the step."], "members": [{"member": "Si(OH)₃–F", "note": "Associative.", "ωB97M-V": 75.3, "PBE0-D3(BJ)": 75.0, "r²SCAN-D4": 66.7, "LC-ωPBE-D3(BJ)": 76.3, "CCSD(T)": 88.5, "ωB97M-V in C-PCM": 85.2}, {"member": "Si(OSiH₃)(OH)₂–F", "note": "Associative.", "ωB97M-V": 75.3, "PBE0-D3(BJ)": 75.8, "r²SCAN-D4": 67.0, "LC-ωPBE-D3(BJ)": 76.5, "CCSD(T)": 89.1, "ωB97M-V in C-PCM": 87.3}, {"member": "Si(OSiH₃)₂(OH)–F", "note": "Associative.", "ωB97M-V": 75.7, "PBE0-D3(BJ)": 77.8, "r²SCAN-D4": 67.8, "LC-ωPBE-D3(BJ)": 78.1, "ωB97M-V in C-PCM": 87.9}, {"member": "Si(OSiH₃)₃–F", "note": "Associative.", "ωB97M-V": 81.2, "PBE0-D3(BJ)": 83.4, "r²SCAN-D4": 73.3, "LC-ωPBE-D3(BJ)": 82.5, "CCSD(T)": 98.3, "ωB97M-V in C-PCM": 94.4}], "agreement": {"margin": 4.0, "all methods": {"on_each_member's_sign": {"agree": 4, "disagree": 0}, "on_each_pair's_order": {"agree": 3, "disagree": 0, "too_close_to_tell": 3}}, "PBE0-D3(BJ) against ωB97M-V": {"on_each_member's_sign": {"agree": 4, "disagree": 0}, "on_each_pair's_order": {"agree": 3, "disagree": 0, "too_close_to_tell": 3}, "mean_difference": 1.12, "mean_absolute_difference_as_percent_of_the_mean_size": 1.7, "mean_absolute_difference_in_changes_between_members_as_percent_of_their_mean_size": null}, "r²SCAN-D4 against ωB97M-V": {"on_each_member's_sign": {"agree": 4, "disagree": 0}, "on_each_pair's_order": {"agree": 3, "disagree": 0, "too_close_to_tell": 3}, "mean_difference": -8.18, "mean_absolute_difference_as_percent_of_the_mean_size": 10.6, "mean_absolute_difference_in_changes_between_members_as_percent_of_their_mean_size": null}, "LC-ωPBE-D3(BJ) against ωB97M-V": {"on_each_member's_sign": {"agree": 4, "disagree": 0}, "on_each_pair's_order": {"agree": 3, "disagree": 0, "too_close_to_tell": 3}, "mean_difference": 1.47, "mean_absolute_difference_as_percent_of_the_mean_size": 1.9, "mean_absolute_difference_in_changes_between_members_as_percent_of_their_mean_size": null}, "ωB97M-V in C-PCM against ωB97M-V": {"on_each_member's_sign": {"agree": 4, "disagree": 0}, "on_each_pair's_order": {"agree": 3, "disagree": 0, "too_close_to_tell": 3}, "mean_difference": 11.8, "mean_absolute_difference_as_percent_of_the_mean_size": 15.4, "mean_absolute_difference_in_changes_between_members_as_percent_of_their_mean_size": null}, "CCSD(T) against ωB97M-V": {"on_each_member's_sign": {"agree": 3, "disagree": 0}, "on_each_pair's_order": {"agree": 2, "disagree": 0, "too_close_to_tell": 1}, "mean_difference": 14.7, "mean_absolute_difference_as_percent_of_the_mean_size": 19.0, "mean_absolute_difference_in_changes_between_members_as_percent_of_their_mean_size": null}}}, {"quantity": "the path's highest free energy above the separate reactants at 25 °C, in kJ/mol", "methods_and_checks": ["Each cluster is a free molecule, whose name gives the bond that breaks after a dash, or as atoms 1 and 2 of its SMILES, and one step's rate isn't a film's etch rate. The functionals' values are def2-TZVPD single points by PySCF 2.15.1, in SMD water unless another continuum is named, on B3LYP-D4's structures, which a learned potential proposed, and with B3LYP-D4's vibrations. Any CCSD(T) is Psi4 1.11's DLPNO, with MP2's correction to the basis limit and ωB97M-V's solvation. The separate reactants are the cluster alone, and the etchant with its waters, each at 1 mol/L but for water, which is pure. Every method's barrier is along the path whose top is the lowest found by ωB97M-V, though it may start from a minimum beside that path, and every method's highest free energy is on that same path, which needn't be the lowest by the other methods. These calculations missed their check against measurements. ωB97M-V's barriers are 13 kJ/mol (17%) off on average for molecules in water, and order 49 of 53 clearly different pairs rightly, but its differences are about as far off as the measured ones are large. Against films' etch rates it's 27 kJ/mol (30%) off for Si, Ge and their compounds, and 44 (54%) too low for metals' oxides. It orders only 24 of 35 clear pairs of films rightly, and wrongly makes nitride faster than silica in dilute HF, and Ge slower than Si in H₂O₂.", "Water's own path also runs in such a bath, so a barrier above water's doesn't mean that this etchant slows the step."], "members": [{"member": "Si(OH)₃–F", "ωB97M-V": 75.3, "PBE0-D3(BJ)": 75.0, "r²SCAN-D4": 66.7, "LC-ωPBE-D3(BJ)": 76.3, "CCSD(T)": 88.5, "ωB97M-V in C-PCM": 85.2}, {"member": "Si(OSiH₃)(OH)₂–F", "ωB97M-V": 75.3, "PBE0-D3(BJ)": 75.8, "r²SCAN-D4": 67.0, "LC-ωPBE-D3(BJ)": 76.5, "CCSD(T)": 89.1, "ωB97M-V in C-PCM": 87.3}, {"member": "Si(OSiH₃)₂(OH)–F", "ωB97M-V": 75.7, "PBE0-D3(BJ)": 77.8, "r²SCAN-D4": 67.8, "LC-ωPBE-D3(BJ)": 78.1, "ωB97M-V in C-PCM": 87.9}, {"member": "Si(OSiH₃)₃–F", "ωB97M-V": 81.2, "PBE0-D3(BJ)": 83.4, "r²SCAN-D4": 73.3, "LC-ωPBE-D3(BJ)": 82.5, "CCSD(T)": 98.3, "ωB97M-V in C-PCM": 94.4}], "agreement": {"margin": 4.0, "all methods": {"on_each_member's_sign": {"agree": 4, "disagree": 0}, "on_each_pair's_order": {"agree": 3, "disagree": 0, "too_close_to_tell": 3}}, "PBE0-D3(BJ) against ωB97M-V": {"on_each_member's_sign": {"agree": 4, "disagree": 0}, "on_each_pair's_order": {"agree": 3, "disagree": 0, "too_close_to_tell": 3}, "mean_difference": 1.12, "mean_absolute_difference_as_percent_of_the_mean_size": 1.7, "mean_absolute_difference_in_changes_between_members_as_percent_of_their_mean_size": null}, "r²SCAN-D4 against ωB97M-V": {"on_each_member's_sign": {"agree": 4, "disagree": 0}, "on_each_pair's_order": {"agree": 3, "disagree": 0, "too_close_to_tell": 3}, "mean_difference": -8.18, "mean_absolute_difference_as_percent_of_the_mean_size": 10.6, "mean_absolute_difference_in_changes_between_members_as_percent_of_their_mean_size": null}, "LC-ωPBE-D3(BJ) against ωB97M-V": {"on_each_member's_sign": {"agree": 4, "disagree": 0}, "on_each_pair's_order": {"agree": 3, "disagree": 0, "too_close_to_tell": 3}, "mean_difference": 1.47, "mean_absolute_difference_as_percent_of_the_mean_size": 1.9, "mean_absolute_difference_in_changes_between_members_as_percent_of_their_mean_size": null}, "ωB97M-V in C-PCM against ωB97M-V": {"on_each_member's_sign": {"agree": 4, "disagree": 0}, "on_each_pair's_order": {"agree": 3, "disagree": 0, "too_close_to_tell": 3}, "mean_difference": 11.8, "mean_absolute_difference_as_percent_of_the_mean_size": 15.4, "mean_absolute_difference_in_changes_between_members_as_percent_of_their_mean_size": null}, "CCSD(T) against ωB97M-V": {"on_each_member's_sign": {"agree": 3, "disagree": 0}, "on_each_pair's_order": {"agree": 2, "disagree": 0, "too_close_to_tell": 1}, "mean_difference": 14.7, "mean_absolute_difference_as_percent_of_the_mean_size": 19.0, "mean_absolute_difference_in_changes_between_members_as_percent_of_their_mean_size": null}}}]}